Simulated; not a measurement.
{"reaction": "Pt(CH2CHCH2)2 + N2H4 → Pt(CH2CHCH2)(NH2NH) + CH3CHCH2", "what": "Protolysis in the gas: the NH2NH of N2H4 takes the place of CH2CHCH2 on Pt, and that leaves with its H.", "abbreviations": {"CH2CHCH2": "allyl"}, "about": "One reaction of two uncharged molecules in the gas. The first is a precursor for atomic layer or chemical vapour deposition, a fragment of one or the product of its earlier exchanges, and the other a co-reactant, etchant, by-product or radical that it may meet. Such reactions run where doses overlap, and are only analogues of those on a surface. The reaction was listed by rule, so the same pair may react faster in another way, and its molecules may never have been made. Each is taken as a monomer, though some, such as BH3 and many of Al's, dimerise. Formulas show which atoms are joined, and no multiple bonds.", "method": {"program": "PySCF 2.15.1, in Gaussian basis sets with density fitting. Elements beyond Kr have scalar-relativistic core potentials, and lighter ones no relativity.", "search": "The learned potential OrbMol-v2 searched each molecule's shapes, conformers and spins. It sought the path from random guesses with the bonds half made, and by drawing the free molecules together, and followed each saddle down on both sides. Isomers of one complex are taken to interconvert freely.", "structures": "The lowest few forms of each molecule and the lowest path's saddles were relaxed in ωB97X-D3(BJ), in def2-TZVP with def2-SVP on C and H. So were that path's intermediates, and the reactants' complex and the deepest one where the potential binds them by over 34 kJ/mol, in one whole spin. That functional also gave the harmonic vibrations (by finite differences), the dipoles, the Mayer bond orders and the Hirshfeld charges, whose free atoms are spherical, spin-restricted Hartree–Fock ones.", "energies": "Single points on those structures in def2-TZVPD, with no counterpoise correction. ωB97M-V is the main method, and each molecule has the spin that is lowest in it. Open shells are unrestricted, and so is a singlet saddle, pair's complex or molecule with a partly filled d shell, where ωB97X-D3(BJ) finds that lower. Those states were tested for stability only in that functional, from which the others start. The d⁰ molecules of Cr, Ru and Os were tested too, unless a doubt says otherwise, but are taken as open shells only where all four functionals prefer that by 8 kJ/mol or more, since exact exchange favours it. Other singlet molecules are restricted and untested. r²SCAN has no exact exchange, and usually puts barriers too low. Spin–orbit coupling is left out, but for the levels of free O, OH and halogen atoms, which are from separate first-order PBE0 runs in our DFT code.", "CCSD(T)": "On restricted Hartree–Fock orbitals with a frozen core, in def2-TZVPP, plus MP2's change on going to def2-QZVPP. It isn't extrapolated to a complete basis. Transition metals' outer s and p shells, and the d shells of Ga to Br and In to I, are correlated in these valence bases with no counterpoise correction, which overbinds their saddles and complexes (by up to 26 kJ/mol, or 39%, in a few tests in MP2).", "thermal_terms": "Ideal gases at 1 bar, of rigid rotors with unscaled harmonic vibrations, each in one conformer. The entropy of modes under about 100 cm⁻¹ is damped by Grimme's formula. All the methods share these terms.", "rates": "Transition-state theory from the free reactants over each saddle, with Eckart's tunnelling. That is in series with their meeting, as hard spheres 5 Å across, and with the products' parting, by detailed balance with such a meeting (or for a single product, with its falling apart at kT/h). They're forward rates, in the limit of high pressure, with any complex in a steady state. An error of 10 kJ/mol changes one eightfold at 300 °C. The shared entropies' error can be tenfold too, and isn't in the spread."}, "known_errors": ["Against measurements on small molecules, ωB97M-V missed three of our five marks. Its reaction enthalpies are off by 7 kJ/mol on average (8%) in 27 cases with no transition metal, which passed, and by 20 (24%) in 14 with one, which missed. Its 16 rates of abstraction are off threefold on average, which passed. Its 12 other rates are off twentyfold, and their changes between like cases by 106%, which missed. The worst are its only two of transition metals: Ti(NMe2)4 with NH3 is ten million times too slow, for no known reason, and Fe(CO)4 with H2, which changes spin, 20,000 times too fast. Its 20 activation energies are off by 7 kJ/mol (42%), which missed. In that order CCSD(T), which lacks that Ti case, is off by 6%, 16%, elevenfold, eightfold and 21%. Four more cases have no calculated rate. Nearly all the rates are of silanes and germanes, and none is of Mo, W, Ru, Rh or Ir, nor of an exchange between centres, a silylation, an addition to an oxo or a transfer of O.", "In 47 random cases with a rate, most of them small, a separate search from other random starts gave one over ten times higher in 1 (2%), by 300,000 times, and over ten times lower in 2.", "DFT refines only the potential's lowest saddle for a stage, unless that fails. "], "molecules": {"Pt(CH2CHCH2)2": {"spin": "singlet", "reacting_bonds": ["Pt–C 2.11 Å, order 0.43; summed over that group's 3 donor atoms, 1.77"], "charges_e": ["Pt +0.27"], "dipole_D": 0.32, "symmetry_number": 2}, "N2H4": {"spin": "singlet", "reacting_bonds": ["H–N 1.02 Å, order 0.99"], "dipole_D": 2.04, "symmetry_number": 2}, "Pt(CH2CHCH2)(NH2NH)": {"spin": "singlet", "reacting_bonds": ["Pt–N 2.03 Å, order 0.73; summed over that group's 2 donor atoms, 1.26"], "charges_e": ["Pt +0.23"], "dipole_D": 2.65, "symmetry_number": 1}, "CH3CHCH2": {"spin": "singlet", "reacting_bonds": ["H–C 1.10 Å, order 0.96"], "dipole_D": 0.39, "symmetry_number": 1}}, "reaction_enthalpy_at_298_K_kJ_mol": {"ωB97M-V": 37.6, "PW6B95-D3(BJ)": 33.7, "PBE0-D3(BJ)": 39.1, "r²SCAN-D4": 29.8, "CCSD(T)": 35.0, "range": "9.3 kJ/mol, 27% of their mean size", "signs": "agree"}, "of_which_zero_point_kJ_mol": -0.8, "reaction_entropy_at_298_K_J_mol_K": 21.5, "ωB97M-V_reaction_free_energy_at_1_bar_kJ_mol": {"100 °C": 29.5, "200 °C": 27.3, "300 °C": 25.1, "400 °C": 22.9}, "paths": [{"whole_spin": "singlet", "tries": 168, "path": "The lowest found. A lower one may exist.", "stages": [{"saddle_between": "the reactants' complex and the products' complex, by descents on the potential, whose saddle is like this one", "imaginary_mode_cm-1": "1120i", "enthalpy_over_the_free_reactants_at_298_K_kJ_mol": {"ωB97M-V": 62.5, "PW6B95-D3(BJ)": 64.0, "PBE0-D3(BJ)": 45.5, "r²SCAN-D4": 31.5, "range": "32.5 kJ/mol, 64% of their mean size", "signs": "agree"}, "of_which_zero_point_kJ_mol": -6.9, "entropy_at_298_K_J_mol_K": -158.6, "parting": ["Pt–C 2.23 Å, order 0.53; summed over that group's 3 donor atoms, 0.77", "H–N 1.40 Å, order 0.35"], "forming": ["Pt–N 2.04 Å, order 0.66; summed over that group's 2 donor atoms, 0.71", "H–C 1.30 Å, order 0.63"], "charge_on_the_first_reactants_atoms_e": 0.05, "structure_Å": "Pt 0.00 0.00 0.00; C -1.06 1.46 1.12; H -0.30 2.11 1.58; H -1.87 1.17 1.79; C -1.35 1.60 -0.27; H -2.33 1.30 -0.65; C -0.28 1.78 -1.19; H 0.57 2.41 -0.92; H -0.50 1.72 -2.26; C 0.94 -1.07 -1.71; H 1.21 -0.28 -2.42; H 0.16 -1.76 -2.06; C 1.95 -1.59 -0.90; H 2.83 -0.95 -0.75; C 1.90 -2.80 -0.15; H 2.85 -3.15 0.27; H 1.29 -3.61 -0.60; N 1.13 -1.06 2.54; H 1.10 -0.05 2.66; H 2.09 -1.28 2.26; N 0.29 -1.43 1.43; H -0.57 -1.78 1.84; H 1.09 -2.36 0.77"}], "lowest_complexes_found": [{"what": "the products' complex", "enthalpy_over_the_free_reactants_at_298_K_kJ_mol": {"ωB97M-V": 2.4, "PW6B95-D3(BJ)": 7.4, "PBE0-D3(BJ)": -2.0, "r²SCAN-D4": -12.5, "range": "19.9 kJ/mol, of values near zero", "signs": "differ"}, "entropy_at_298_K_J_mol_K": -151.7, "parting": ["Pt–C 2.18 Å, order 0.59; summed over that group's 3 donor atoms, 1.14", "H–N 3.60 Å, order 0.00"], "forming": ["Pt–N 2.00 Å, order 0.77", "H–C 1.10 Å, order 0.96"], "charge_on_the_first_reactants_atoms_e": 0.21}]}], "rates": {"°C": [100, 200, 300, 400], "log10_rate_constant_cm3_per_molecule_and_s": {"ωB97M-V": [-23.1, -21.3, -20.0, -19.1], "PW6B95-D3(BJ)": [-23.3, -21.5, -20.2, -19.2], "PBE0-D3(BJ)": [-20.9, -19.5, -18.5, -17.8], "r²SCAN-D4": [-19.0, -18.0, -17.3, -16.8], "range": [4.3, 3.5, 2.9, 2.4]}, "ωB97M-V_log10_chance_per_collision": [-13.8, -12.0, -10.7, -9.9], "ωB97M-V_limited_at_300_°C_by": "a saddle", "ωB97M-V_tunnelling_factor_at_the_highest_saddle": [2.3, 1.7, 1.4, 1.3]}, "run_times": ["search over shapes, conformers and spins, with the learned potential OrbMol-v2, 4 runs (6 to 17 atoms): 16 to 99 s each on 4 vCPUs (AMD EPYC).", "ωB97X-D3(BJ) relaxations and vibrations, and single points in four functionals, in PySCF, 2 runs (14 to 17 atoms): 380 to 759 s each on 8 vCPUs (AMD EPYC).", "ωB97X-D3(BJ) relaxations and vibrations, and single points in four functionals, in PySCF, 2 runs (6 to 9 atoms): 35 to 117 s each on 4 vCPUs (AMD EPYC).", "search for a reaction's path, with the learned potential OrbMol-v2, 2 runs (23 atoms): 985 to 1,013 s each on 16 vCPUs (AMD EPYC).", "ωB97X-D3(BJ) saddle search and vibrations, and single points in four functionals, in PySCF (23 atoms): 1,489 s on 8 vCPUs (AMD EPYC).", "ωB97X-D3(BJ) relaxation of a complex, its vibrations, and single points in four functionals, in PySCF (23 atoms): 2,447 s on 8 vCPUs (AMD EPYC).", "CCSD(T) in a triple-zeta basis, and MP2 in that and a quadruple-zeta one, in PySCF (17 atoms): 2,247 s on 32 vCPUs (Intel Xeon).", "CCSD(T) in a triple-zeta basis, and MP2 in that and a quadruple-zeta one, in PySCF, 2 runs (6 to 9 atoms): 22 to 78 s each on 4 vCPUs (AMD EPYC, Intel Xeon).", "CCSD(T) in a triple-zeta basis, and MP2 in that and a quadruple-zeta one, in PySCF (14 atoms): 2,176 s on 16 vCPUs (AMD EPYC)."]}